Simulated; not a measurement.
{"formula": "Au11In9", "space_group": "C2/m", "property": "orbital make-up of the electronic states", "method": {"name": "r²SCAN, with Löwdin's projections of the states", "program": "our DFT code", "known_error": "In our tests on 61 crystals, our DFT code and VASP agreed within 0.05 eV on a centre and 1 point on a share nine times in ten, but another choice of orbitals often changes a share by 10 to 60% of itself, and typically moves a centre by 0.1 eV, or by 0.3 for an early metal's d and 0.7 for a metal's p."}, "notes": ["Our DFT code projects the states on free atoms' orbitals, made orthogonal by Löwdin's method, and our own script averages over energy, so counts and shares are approximate.", "A shell's centre is the mean energy of the middle 80% of its filled states, over all its element's atoms, and its marks are the means around their 10% and 90% points. Its count includes its share of the bonds, so a formally empty shell has one too.", "Energies are from the Fermi level, and states are counted down to −12 eV, or −17 for In 5s and In 5p. A shell may have gaps between its marks, so its centre is a mean and needn't be a level. Weight in a distant band can pull a mark far out, and the centre too.", "Densities of states are of both spins, and are converged to about 5%, except beside narrow peaks and in dips. Those at the Fermi level are averaged over about 0.1 eV, so beside a steep edge they take in its tail.", "The rest of the states lies in shells that aren't named, such as most elements' outer s, or in no orbital, as between the atoms. Most metals' empty p shells aren't projected on, so their neighbours' counts and shares take in part of that weight.", "These states are calculated without spin–orbit coupling, which would split Au 5d and In 5p."], "structure": {"cell": {"a": 13.794, "b": 4.444, "c": 14.34, "beta": 107.18}, "sites": [["Au", "2a", 0, 0, 0], ["Au", "4i", 0.0341, 0, 0.6408], ["Au", "4i", 0.1379, 0, 0.8938], ["Au", "4i", 0.259, 0, 0.7561], ["Au", "4i", 0.3725, 0, 0.6125], ["Au", "4i", 0.4822, 0, 0.8598], ["In", "2d", 0, 0.5, 0.5], ["In", "4i", 0.1138, 0, 0.2507], ["In", "4i", 0.1693, 0, 0.5254], ["In", "4i", 0.3426, 0, 0.9722], ["In", "4i", 0.3665, 0, 0.2409]], "relaxed_in": "r²SCAN", "starting_structure": "a guess, made by putting other elements into another crystal's structure, and relaxing or resizing it with learned potentials"}, "values": {"filled_shells": {"Au 5d": {"electrons_per_atom": 9.6, "centre_eV": -5.01, "lower_mark_eV": -6.4, "upper_mark_eV": -3.5}, "In 5s": {"electrons_per_atom": 1.3, "centre_eV": -5.78, "lower_mark_eV": -8.9, "upper_mark_eV": -1.2}, "In 5p": {"electrons_per_atom": 2.1, "centre_eV": -3.87, "lower_mark_eV": -7.8, "upper_mark_eV": -0.6}}, "states_at_the_fermi_level_per_eV_per_atom": 0.27, "mean_states_per_eV_per_atom_in_ranges_from_the_fermi_level": {"−1.5 to 0 eV": 0.32, "−0.3 to 0 eV": 0.3, "0 to 0.3 eV": 0.29, "0 to 1.5 eV": 0.31}, "shares_at_the_fermi_level_percent": {"In 5p": 46, "In 5s": 19, "Au 5d": 15, "the rest": 20}, "states_at_the_fermi_level_per_eV_per_atom_of_its_element": {"Au 5d": 0.076, "In 5s": 0.11, "In 5p": 0.28}}, "ground_state": {"method": "r²SCAN", "program": "our DFT code", "energy_above_hull_meV_per_atom": 44, "magnetic_order": "none"}, "notes_on_the_results": {"notes": ["Within 1.5 eV of the Fermi level the density of states, per eV and atom and averaged over about 0.1 eV, is highest (0.37) at +1.40 eV. Within 1.5 eV of the Fermi level it is lowest (0.27) at the Fermi level."]}, "run_times": {"this_property": ["Our DFT code, r²SCAN single point with density of states (20 atoms, 9×9×9 k-mesh, 16×16×16 k-mesh for the density of states): 16 min on 16 vCPUs (Intel Xeon)."]}}